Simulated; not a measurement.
{"series": "Grain boundaries in IrAl (CsCl type): symmetric tilt about [001]", "what_changes": "the tilt angle, which is 0° on (100)", "about": "These values are gathered from the members' own records, and the series may have further members that aren't given here. A pair of members is compared in the methods that have both. The methods disagree on it if two put it in opposite orders, each by more than any stated margin, and it's otherwise too close to tell if one is within that margin. Signs are counted likewise. A percentage is null where the mean size is within the margin. Agreement between methods doesn't show that they're right.", "quantities": [{"quantity": "the boundary's energy, in J/m²", "methods_and_checks": [{"for": ["18.9°, Σ37 (610)[001] symmetric tilt boundary"], "about": "DFT at 0 K in the DFT code, on the lowest form that a search with potentials found, but for any that was set aside. r²SCAN relaxed it, and PBEsol and RPBE are single points, scaled to their own bulk volumes. The boundary has the crystal's own composition. The parted faces keep the boundary's repeat, or a small multiple of it, with no larger reconstruction, and may keep part of the boundary. A larger repeat or a further search may find a weaker cut. Our energies of conducting compounds' boundaries have no lab check, as we found no usable measurement."}, {"for": ["22.6°, Σ13 (510)[001] symmetric tilt boundary", "36.9°, Σ5 (310)[001] symmetric tilt boundary", "43.6°, Σ29 (520)[001] symmetric tilt boundary", "53.1°, Σ5 (210)[001] symmetric tilt boundary", "61.9°, Σ17 (530)[001] symmetric tilt boundary", "67.4°, Σ13 (320)[001] symmetric tilt boundary", "73.7°, Σ25 (430)[001] symmetric tilt boundary", "77.3°, Σ41 (540)[001] symmetric tilt boundary"], "about": "DFT at 0 K in the DFT code, on the lowest form that a search with potentials found, but for any that was set aside. r²SCAN relaxed it, and PBEsol and RPBE are single points, scaled to their own bulk volumes. The boundary has the crystal's own composition. The parted faces keep the boundary's repeat, with no larger reconstruction, and may keep part of the boundary. A larger repeat or a further search may find a weaker cut. Our energies of conducting compounds' boundaries have no lab check, as we found no usable measurement."}], "members": [{"member": "18.9°, Σ37 (610)[001] symmetric tilt boundary", "r²SCAN": 1.284, "PBEsol": 1.242, "RPBE": 1.094}, {"member": "22.6°, Σ13 (510)[001] symmetric tilt boundary", "note": "With all its atoms free, the cleaved cell's thin grains or its second boundary changed, and r²SCAN's work of separation was 3.93 J/m². So the half of it around that boundary was held, which can leave the work a few per cent high.", "r²SCAN": 1.287, "PBEsol": 1.258, "RPBE": 1.108}, {"member": "36.9°, Σ5 (310)[001] symmetric tilt boundary", "r²SCAN": 1.368, "PBEsol": 1.344, "RPBE": 1.172}, {"member": "43.6°, Σ29 (520)[001] symmetric tilt boundary", "r²SCAN": 1.497, "PBEsol": 1.468, "RPBE": 1.279}, {"member": "53.1°, Σ5 (210)[001] symmetric tilt boundary", "r²SCAN": 1.475, "PBEsol": 1.431, "RPBE": 1.252}, {"member": "61.9°, Σ17 (530)[001] symmetric tilt boundary", "r²SCAN": 1.499, "PBEsol": 1.461, "RPBE": 1.281}, {"member": "67.4°, Σ13 (320)[001] symmetric tilt boundary", "r²SCAN": 1.574, "PBEsol": 1.536, "RPBE": 1.35}, {"member": "73.7°, Σ25 (430)[001] symmetric tilt boundary", "note": "Few or none of the search's random starts led straight to this form, so a lower one may well exist. The grains are distorted even in their middles (an atom's neighbours lie up to 0.13 Å from their places), so the two boundaries interact. ", "r²SCAN": 1.392, "PBEsol": 1.354, "RPBE": 1.19}, {"member": "77.3°, Σ41 (540)[001] symmetric tilt boundary", "note": "Few or none of the search's random starts led straight to this form, so a lower one may well exist. The grains are distorted even in their middles (an atom's neighbours lie up to 0.14 Å from their places), so the two boundaries interact. ", "r²SCAN": 1.273, "PBEsol": 1.229, "RPBE": 1.082}], "agreement": {"margin": 0.02, "all methods": {"on_each_member's_sign": {"agree": 9, "disagree": 0}, "on_each_pair's_order": {"agree": 31, "disagree": 0, "too_close_to_tell": 5}}, "PBEsol against r²SCAN": {"on_each_member's_sign": {"agree": 9, "disagree": 0}, "on_each_pair's_order": {"agree": 31, "disagree": 0, "too_close_to_tell": 5}, "mean_difference": -0.0362, "mean_absolute_difference_as_percent_of_the_mean_size": 2.6, "mean_absolute_difference_in_changes_between_members_as_percent_of_their_mean_size": 6.4}, "RPBE against r²SCAN": {"on_each_member's_sign": {"agree": 9, "disagree": 0}, "on_each_pair's_order": {"agree": 31, "disagree": 0, "too_close_to_tell": 5}, "mean_difference": -0.205, "mean_absolute_difference_as_percent_of_the_mean_size": 14.6, "mean_absolute_difference_in_changes_between_members_as_percent_of_their_mean_size": 14.9}}}, {"quantity": "the work of separation, in J/m²", "methods_and_checks": [{"for": ["18.9°, Σ37 (610)[001] symmetric tilt boundary"], "about": "DFT at 0 K in the DFT code, on the lowest form that a search with potentials found, but for any that was set aside. r²SCAN relaxed it, and PBEsol and RPBE are single points, scaled to their own bulk volumes. The boundary has the crystal's own composition. The parted faces keep the boundary's repeat, or a small multiple of it, with no larger reconstruction, and may keep part of the boundary. A larger repeat or a further search may find a weaker cut. Our energies of conducting compounds' boundaries have no lab check, as we found no usable measurement."}, {"for": ["22.6°, Σ13 (510)[001] symmetric tilt boundary", "36.9°, Σ5 (310)[001] symmetric tilt boundary", "43.6°, Σ29 (520)[001] symmetric tilt boundary", "53.1°, Σ5 (210)[001] symmetric tilt boundary", "61.9°, Σ17 (530)[001] symmetric tilt boundary", "67.4°, Σ13 (320)[001] symmetric tilt boundary", "73.7°, Σ25 (430)[001] symmetric tilt boundary", "77.3°, Σ41 (540)[001] symmetric tilt boundary"], "about": "DFT at 0 K in the DFT code, on the lowest form that a search with potentials found, but for any that was set aside. r²SCAN relaxed it, and PBEsol and RPBE are single points, scaled to their own bulk volumes. The boundary has the crystal's own composition. The parted faces keep the boundary's repeat, with no larger reconstruction, and may keep part of the boundary. A larger repeat or a further search may find a weaker cut. Our energies of conducting compounds' boundaries have no lab check, as we found no usable measurement."}], "members": [{"member": "18.9°, Σ37 (610)[001] symmetric tilt boundary", "r²SCAN": 3.79, "PBEsol": 4.01, "RPBE": 3.18}, {"member": "22.6°, Σ13 (510)[001] symmetric tilt boundary", "note": "With all its atoms free, the cleaved cell's thin grains or its second boundary changed, and r²SCAN's work of separation was 3.93 J/m². So the half of it around that boundary was held, which can leave the work a few per cent high.", "r²SCAN": 3.94, "PBEsol": 4.16, "RPBE": 3.3}, {"member": "36.9°, Σ5 (310)[001] symmetric tilt boundary", "r²SCAN": 3.67, "PBEsol": 3.85, "RPBE": 3.04}, {"member": "43.6°, Σ29 (520)[001] symmetric tilt boundary", "r²SCAN": 3.54, "PBEsol": 3.75, "RPBE": 2.95}, {"member": "53.1°, Σ5 (210)[001] symmetric tilt boundary", "r²SCAN": 3.51, "PBEsol": 3.73, "RPBE": 2.88}, {"member": "61.9°, Σ17 (530)[001] symmetric tilt boundary", "r²SCAN": 3.16, "PBEsol": 3.36, "RPBE": 2.6}, {"member": "67.4°, Σ13 (320)[001] symmetric tilt boundary", "r²SCAN": 3.01, "PBEsol": 3.21, "RPBE": 2.46}, {"member": "73.7°, Σ25 (430)[001] symmetric tilt boundary", "note": "Few or none of the search's random starts led straight to this form, so a lower one may well exist. The grains are distorted even in their middles (an atom's neighbours lie up to 0.13 Å from their places), so the two boundaries interact. ", "r²SCAN": 3.03, "PBEsol": 3.22, "RPBE": 2.47}, {"member": "77.3°, Σ41 (540)[001] symmetric tilt boundary", "note": "Few or none of the search's random starts led straight to this form, so a lower one may well exist. The grains are distorted even in their middles (an atom's neighbours lie up to 0.14 Å from their places), so the two boundaries interact. ", "r²SCAN": 3.0, "PBEsol": 3.2, "RPBE": 2.45}], "agreement": {"margin": 0.04, "all methods": {"on_each_member's_sign": {"agree": 9, "disagree": 0}, "on_each_pair's_order": {"agree": 32, "disagree": 0, "too_close_to_tell": 4}}, "PBEsol against r²SCAN": {"on_each_member's_sign": {"agree": 9, "disagree": 0}, "on_each_pair's_order": {"agree": 32, "disagree": 0, "too_close_to_tell": 4}, "mean_difference": 0.204, "mean_absolute_difference_as_percent_of_the_mean_size": 6.0, "mean_absolute_difference_in_changes_between_members_as_percent_of_their_mean_size": 3.9}, "RPBE against r²SCAN": {"on_each_member's_sign": {"agree": 9, "disagree": 0}, "on_each_pair's_order": {"agree": 32, "disagree": 0, "too_close_to_tell": 4}, "mean_difference": -0.591, "mean_absolute_difference_as_percent_of_the_mean_size": 17.4, "mean_absolute_difference_in_changes_between_members_as_percent_of_their_mean_size": 10.2}}}, {"quantity": "the excess volume, in Å³/Å²", "methods_and_checks": [{"for": ["18.9°, Σ37 (610)[001] symmetric tilt boundary"], "about": "DFT at 0 K in the DFT code, on the lowest form that a search with potentials found, but for any that was set aside. r²SCAN relaxed it, and PBEsol and RPBE are single points, scaled to their own bulk volumes. The boundary has the crystal's own composition. The parted faces keep the boundary's repeat, or a small multiple of it, with no larger reconstruction, and may keep part of the boundary. A larger repeat or a further search may find a weaker cut. Our energies of conducting compounds' boundaries have no lab check, as we found no usable measurement."}, {"for": ["22.6°, Σ13 (510)[001] symmetric tilt boundary", "36.9°, Σ5 (310)[001] symmetric tilt boundary", "43.6°, Σ29 (520)[001] symmetric tilt boundary", "53.1°, Σ5 (210)[001] symmetric tilt boundary", "61.9°, Σ17 (530)[001] symmetric tilt boundary", "67.4°, Σ13 (320)[001] symmetric tilt boundary", "73.7°, Σ25 (430)[001] symmetric tilt boundary", "77.3°, Σ41 (540)[001] symmetric tilt boundary"], "about": "DFT at 0 K in the DFT code, on the lowest form that a search with potentials found, but for any that was set aside. r²SCAN relaxed it, and PBEsol and RPBE are single points, scaled to their own bulk volumes. The boundary has the crystal's own composition. The parted faces keep the boundary's repeat, with no larger reconstruction, and may keep part of the boundary. A larger repeat or a further search may find a weaker cut. Our energies of conducting compounds' boundaries have no lab check, as we found no usable measurement."}], "members": [{"member": "18.9°, Σ37 (610)[001] symmetric tilt boundary", "r²SCAN": 0.43}, {"member": "22.6°, Σ13 (510)[001] symmetric tilt boundary", "note": "With all its atoms free, the cleaved cell's thin grains or its second boundary changed, and r²SCAN's work of separation was 3.93 J/m². So the half of it around that boundary was held, which can leave the work a few per cent high.", "r²SCAN": 0.44}, {"member": "36.9°, Σ5 (310)[001] symmetric tilt boundary", "r²SCAN": 0.5}, {"member": "43.6°, Σ29 (520)[001] symmetric tilt boundary", "r²SCAN": 0.54}, {"member": "53.1°, Σ5 (210)[001] symmetric tilt boundary", "r²SCAN": 0.44}, {"member": "61.9°, Σ17 (530)[001] symmetric tilt boundary", "r²SCAN": 0.42}, {"member": "67.4°, Σ13 (320)[001] symmetric tilt boundary", "r²SCAN": 0.47}, {"member": "73.7°, Σ25 (430)[001] symmetric tilt boundary", "note": "Few or none of the search's random starts led straight to this form, so a lower one may well exist. The grains are distorted even in their middles (an atom's neighbours lie up to 0.13 Å from their places), so the two boundaries interact. ", "r²SCAN": 0.39}, {"member": "77.3°, Σ41 (540)[001] symmetric tilt boundary", "note": "Few or none of the search's random starts led straight to this form, so a lower one may well exist. The grains are distorted even in their middles (an atom's neighbours lie up to 0.14 Å from their places), so the two boundaries interact. ", "r²SCAN": 0.34}]}]}